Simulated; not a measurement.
{"material": "P6₃/mmc LiO(10-10) on R-3m MgCN₂(01-12)", "family": "junctions of semiconductors and insulators", "design": {"substrate": "MgCN2", "film": "LiO", "fit": 1}, "method": "One abrupt interface between two stoichiometric slabs in vacuum, at 0 K, with the film strained to the substrate. Indices are on the axes of each space group's standard setting. Each crystal was relaxed beforehand in r²SCAN+rVV10 in VASP. The learned potential PET-MAD ranked its faces and endings, and with D3 chose the arrangement, and but for magnetic metals and some other magnets set the film's thinning and inner displacements and each slab's far face, which DFT holds as they are. r²SCAN+rVV10 in our DFT code (PAW, 480 eV, dipole correction) relaxed up to 6 Å on each side of the interface, and the same atoms of each slab alone, for up to three pairs of endings. The values are those of the pair with the highest work of separation less the cost of its two cuts, which is the potential's less what the bare slabs gain in DFT. Band edges are those of the unstrained bulk crystals in HSE06, plus any spin–orbit shift from r²SCAN in VASP, lined up by the atoms' potentials in each slab's middle, and followed to the interface along any field there.", "check_against_measurements": {"summary": "The valence offsets were compared with published measurements on 103 pairs, whatever face was measured, and the conduction offsets on 40, many of them derived from measured gaps. They were 0.91 and 0.93 eV off (root mean square). Half of the valence offsets were within 0.38 eV, but 19 missed by over 1 eV, and the worst by 3.9 eV. Sorted afterwards, those with a face that is said to be made neutral by a partly filled plane, or with a warning of a field, did no better than predicting no change, and those with a gap of over 6 eV were about 1.2 eV off. The work and the dipole are unchecked. About a fifth of the library was added after this comparison: most of its magnets, ordered alloys and semimetals, every crystal of over 24 atoms, and those with Pr, Nd or a noble gas.", "properties": {"valence offset": {"bar": "missed, with a mean error in a change of 0.92 eV, against a bar of 0.35 and 1.76 for predicting no change", "least_change_taken_as_resolved": "0.95 eV"}, "conduction offset": {"bar": "missed, with a mean error in a change of 0.70 eV, against a bar of 0.35 and 1.42 for predicting no change", "least_change_taken_as_resolved": "0.95 eV"}}}, "known_limit": "Our DFT code often warns that a k-mesh, which is shifted off Γ, lacks the crystal's symmetry. For 107 bulk crystals with that warning, the HSE06 gaps were within 0.1 eV of VASP's. Its effect on the slabs is untested.", "warnings": ["Nothing tests how far the two crystals would react in time, or whether this interface could be grown. Other faces, endings or oxygen contents can give very different values."], "substrate": {"formula": "MgCN2", "space_group": "R-3m", "lattice_lengths_A": [3.243, 3.243, 14.116], "face": "(01-12)", "cells_in_the_ending": 1, "outer_planes_before_relaxing": "N, MgC at 0.5 Å, N at 0.9 Å, N at 2.6 Å", "on_the_relaxed_bare_face": "each element's outermost atom lies at a depth of 0.0 Å for N, 0.3 Å for C and 0.5 Å for Mg", "hse06_gap_eV": 5.03, "r2scan_rvv10_gap_without_spin_orbit_coupling_eV": 4.21, "spin_orbit_coupling_included": false, "bare_ionisation_energy_eV": 6.16, "bare_electron_affinity_eV": 1.13}, "film": {"formula": "LiO", "space_group": "P6_3/mmc", "lattice_lengths_A": [3.1, 3.1, 7.562], "face": "(10-10)", "cells_in_the_ending": 1, "outer_planes_before_relaxing": "Li, O₂ at 0.9 Å, Li₂ at 1.8 Å, LiO₂ at 2.7 Å", "on_the_relaxed_bare_face": "each element's outermost atom lies at a depth of 0.0 Å for Li and 0.7 Å for O", "note": "The lattice lengths are the unstrained crystal's, and the bare levels the strained film's.", "hse06_gap_eV": 4.36, "r2scan_rvv10_gap_without_spin_orbit_coupling_eV": 2.72, "spin_orbit_coupling_included": false, "bare_ionisation_energy_eV": 5.07, "bare_electron_affinity_eV": 0.71}, "fit": "2 cells of LiO(10-10) on 3 of MgCN₂(01-12), with [1-210] along [2-1-10], in 49.3 Å² and 180 atoms; the film is strained by +4.6% and +0.4% in the plane and −1.2% along its normal", "values": {"valence_offset_eV": -0.2, "conduction_offset_eV": -0.86, "work_of_separation_J_per_m2": 0.61, "shortest_distance_across_A": 1.91, "interface_dipole_eV": -1.28, "alignment": "staggered (type II), with the lower conduction edge in LiO and the higher valence edge in MgCN₂"}, "standard_errors": {}, "definitions": {"valence_offset_eV": "The film's valence edge less the substrate's.", "conduction_offset_eV": "The film's conduction edge less the substrate's.", "work_of_separation_J_per_m2": "The energy to part the interface into two relaxed slabs, with the film still strained.", "shortest_distance_across_A": "The shortest distance between an atom of the substrate and one of the film.", "interface_dipole_eV": "How far joining raises the film's levels against the substrate's, from where a common vacuum level puts them."}, "search": ["the learned potential PET-MAD, with D3's dispersion, relaxed 32 placings, and has a work of separation of 0.67 J/m² for this one", "MgCN₂ ends, before relaxing and in one cell of its face, in N, MgC at 0.5 Å, N at 0.9 Å, N at 2.6 Å", "LiO ends, before relaxing and in one cell of its face, in Li, O₂ at 0.9 Å, Li₂ at 1.8 Å, LiO₂ at 2.7 Å"], "other_endings": [], "bonding": "shortest distance across 1.91 Å (Li–N, the film's atom first); contacts within 1.17 times their covalent radii and 0.7 Å of both atoms' shortest: Li–N 4.1 per nm² at 1.91–2.12 Å, O–Mg 4.1 per nm² at 2.16–2.34 Å, Li–C 2.0 per nm² at 2.18 Å, Li–Mg 4.1 per nm² at 2.77 Å", "structure": {"cell_A": [[3.243, 0.0, 0.0], [0.0, 15.193, 0.0], [0.0, 0.0, 48.0]], "symbols": "N Mg C N N Mg C N N Mg C N N Mg C N N Mg C N N Mg C N N Mg C N N Mg C N N Mg C N N Mg C N N Mg C N N Mg C N N Mg C N N Mg C N N Mg C N N Mg C N N Mg C N N Mg C N N Mg C N N Mg C N N Mg C N Li O O Li Li Li O O Li O O Li Li Li O O Li O O Li Li Li O O Li O O Li Li Li O O Li O O Li Li Li O O Li O O Li Li O O Li Li O O Li Li Li O O Li O O Li Li Li O O Li O O Li Li Li O O Li O O Li Li Li O O Li O O Li Li Li O O Li O O Li Li O O Li", "substrate_atoms": 84, "positions_from_the_learned_potential_A": [[1.62, 2.48, 7.0], [3.24, 3.78, 7.44], [1.62, 1.31, 7.32], [1.62, 0.13, 7.69], [3.24, 3.56, 9.57], [1.62, 4.95, 9.93], [3.24, 2.41, 9.98], [3.24, 1.26, 10.39], [1.62, 4.58, 12.11], [0.0, 0.91, 12.57], [1.62, 3.44, 12.57], [1.62, 2.3, 13.02], [3.24, 0.56, 14.72], [1.62, 1.95, 15.18], [3.24, 4.48, 15.18], [0.0, 3.34, 15.63], [1.62, 1.59, 17.33], [0.0, 2.99, 17.78], [1.62, 0.46, 17.78], [1.62, 4.38, 18.24], [0.0, 2.61, 19.97], [1.62, 4.03, 20.34], [0.0, 1.45, 20.36], [0.0, 0.3, 20.75], [1.62, 3.82, 22.57], [0.01, 0.07, 22.92], [1.62, 2.62, 22.79], [1.63, 1.43, 22.98], [1.62, 7.54, 7.0], [3.24, 8.85, 7.44], [1.62, 6.38, 7.32], [1.62, 5.2, 7.69], [3.24, 8.62, 9.57], [1.62, 10.01, 9.93], [3.24, 7.47, 9.98], [3.24, 6.33, 10.39], [1.62, 9.65, 12.11], [0.0, 5.98, 12.57], [1.62, 8.51, 12.57], [1.62, 7.37, 13.02], [3.24, 5.62, 14.72], [1.62, 7.01, 15.18], [3.24, 9.55, 15.18], [0.0, 8.41, 15.63], [1.62, 6.66, 17.33], [0.0, 8.05, 17.78], [1.62, 5.52, 17.78], [1.62, 9.45, 18.24], [0.0, 7.76, 20.0], [1.62, 9.14, 20.45], [3.24, 6.6, 20.35], [3.24, 5.43, 20.71], [1.62, 8.83, 22.72], [3.24, 5.19, 22.82], [1.62, 7.62, 22.98], [1.62, 6.45, 23.28], [1.62, 12.61, 7.0], [3.24, 13.91, 7.44], [1.62, 11.44, 7.32], [1.62, 10.26, 7.69], [3.24, 13.68, 9.57], [1.62, 15.07, 9.93], [3.24, 12.54, 9.98], [3.24, 11.39, 10.39], [1.62, 14.71, 12.11], [0.0, 11.04, 12.57], [1.62, 13.57, 12.57], [1.62, 12.43, 13.02], [3.24, 10.68, 14.72], [1.62, 12.08, 15.18], [3.24, 14.61, 15.18], [0.0, 13.47, 15.63], [1.62, 11.72, 17.33], [0.0, 13.12, 17.78], [1.62, 10.58, 17.78], [1.62, 14.51, 18.24], [0.0, 12.75, 19.97], [1.62, 14.14, 20.4], [0.0, 11.64, 20.46], [3.24, 10.52, 20.95], [1.63, 13.85, 22.74], [3.24, 10.25, 23.13], [1.62, 12.71, 23.21], [1.62, 11.58, 23.68], [3.24, 12.66, 41.0], [1.62, 13.43, 40.35], [1.62, 11.89, 40.34], [3.22, 3.13, 39.35], [3.22, 14.6, 39.35], [1.61, 12.66, 38.56], [1.61, 0.5, 38.59], [1.61, 2.03, 38.59], [3.23, 1.27, 37.73], [3.23, 13.42, 37.72], [3.23, 11.9, 37.72], [1.61, 3.14, 36.81], [1.6, 14.59, 36.82], [3.23, 12.66, 35.95], [3.23, 0.51, 35.92], [3.23, 2.03, 35.92], [1.61, 1.27, 35.06], [1.61, 13.42, 35.09], [1.61, 11.9, 35.09], [3.23, 3.17, 34.17], [3.23, 14.56, 34.18], [1.61, 12.66, 33.3], [1.61, 0.51, 33.27], [1.61, 2.03, 33.26], [3.23, 1.27, 32.4], [3.23, 13.42, 32.44], [3.23, 11.9, 32.44], [1.61, 3.17, 31.52], [1.61, 14.56, 31.53], [3.23, 12.66, 30.64], [3.23, 0.51, 30.61], [3.23, 2.03, 30.61], [1.61, 1.26, 29.79], [1.61, 13.43, 29.78], [1.61, 11.9, 29.77], [3.22, 3.19, 28.91], [3.22, 14.51, 28.89], [1.6, 12.62, 27.96], [1.61, 0.51, 27.99], [1.61, 2.04, 28.05], [3.23, 1.25, 27.23], [3.22, 13.45, 27.1], [3.23, 11.93, 27.04], [1.6, 3.23, 26.43], [1.58, 14.48, 26.35], [0.01, 0.44, 25.31], [0.01, 1.97, 25.52], [1.63, 1.33, 24.89], [3.24, 5.06, 41.0], [1.62, 5.83, 40.35], [1.62, 4.29, 40.34], [3.22, 10.72, 39.35], [3.22, 7.0, 39.35], [1.61, 5.06, 38.56], [1.61, 8.1, 38.59], [1.61, 9.63, 38.59], [3.23, 8.86, 37.73], [3.23, 5.83, 37.72], [3.23, 4.3, 37.72], [1.61, 10.74, 36.81], [1.6, 6.99, 36.82], [3.23, 5.07, 35.95], [3.23, 8.1, 35.92], [3.23, 9.63, 35.92], [1.61, 8.86, 35.06], [1.61, 5.83, 35.09], [1.61, 4.3, 35.09], [3.23, 10.76, 34.17], [3.23, 6.97, 34.18], [1.61, 5.07, 33.3], [1.61, 8.1, 33.27], [1.61, 9.63, 33.26], [3.23, 8.86, 32.4], [3.23, 5.83, 32.44], [3.23, 4.3, 32.44], [1.61, 10.76, 31.52], [1.61, 6.97, 31.53], [3.23, 5.07, 30.64], [3.23, 8.1, 30.61], [3.23, 9.63, 30.61], [1.61, 8.87, 29.77], [1.61, 5.82, 29.8], [1.61, 4.3, 29.8], [3.23, 10.78, 28.82], [3.23, 6.99, 28.87], [1.61, 5.09, 28.0], [1.61, 8.09, 28.02], [1.61, 9.62, 27.96], [3.23, 8.94, 27.15], [3.23, 5.82, 27.12], [3.23, 4.3, 27.13], [1.61, 11.11, 25.93], [1.61, 6.89, 26.35], [3.24, 8.15, 25.45], [3.24, 9.67, 25.22], [1.62, 8.79, 24.81]], "relaxed_positions_A": [[1.62, 2.48, 7.0], [3.24, 3.78, 7.44], [1.62, 1.31, 7.32], [1.62, 0.13, 7.69], [3.24, 3.56, 9.57], [1.62, 4.95, 9.93], [3.24, 2.41, 9.98], [3.24, 1.26, 10.39], [1.62, 4.58, 12.11], [0.0, 0.91, 12.57], [1.62, 3.44, 12.57], [1.62, 2.3, 13.02], [3.24, 0.56, 14.72], [1.62, 1.95, 15.18], [3.24, 4.48, 15.18], [0.0, 3.34, 15.63], [1.62, 1.59, 17.33], [0.0, 2.99, 17.78], [1.62, 0.46, 17.78], [1.62, 4.38, 18.24], [-0.0, 2.62, 19.97], [1.62, 4.03, 20.36], [0.0, 1.46, 20.36], [0.0, 0.31, 20.74], [1.62, 3.86, 22.58], [0.0, 0.1, 22.95], [1.62, 2.65, 22.78], [1.62, 1.46, 22.96], [1.62, 7.54, 7.0], [3.24, 8.85, 7.44], [1.62, 6.38, 7.32], [1.62, 5.2, 7.69], [3.24, 8.62, 9.57], [1.62, 10.01, 9.93], [3.24, 7.47, 9.98], [3.24, 6.33, 10.39], [1.62, 9.65, 12.11], [0.0, 5.98, 12.57], [1.62, 8.51, 12.57], [1.62, 7.37, 13.02], [3.24, 5.62, 14.72], [1.62, 7.01, 15.18], [3.24, 9.55, 15.18], [0.0, 8.41, 15.63], [1.62, 6.66, 17.33], [0.0, 8.05, 17.78], [1.62, 5.52, 17.78], [1.62, 9.45, 18.24], [-0.0, 7.78, 19.99], [1.62, 9.16, 20.47], [3.24, 6.61, 20.34], [3.24, 5.44, 20.69], [1.62, 8.85, 22.71], [3.24, 5.21, 22.81], [1.62, 7.64, 22.96], [1.62, 6.47, 23.28], [1.62, 12.61, 7.0], [3.24, 13.91, 7.44], [1.62, 11.44, 7.32], [1.62, 10.26, 7.69], [3.24, 13.68, 9.57], [1.62, 15.07, 9.93], [3.24, 12.54, 9.98], [3.24, 11.39, 10.39], [1.62, 14.71, 12.11], [0.0, 11.04, 12.57], [1.62, 13.57, 12.57], [1.62, 12.43, 13.02], [3.24, 10.68, 14.72], [1.62, 12.08, 15.18], [3.24, 14.61, 15.18], [0.0, 13.47, 15.63], [1.62, 11.72, 17.33], [0.0, 13.12, 17.78], [1.62, 10.58, 17.78], [1.62, 14.51, 18.24], [0.0, 12.76, 19.96], [1.62, 14.15, 20.41], [-0.0, 11.65, 20.45], [3.24, 10.53, 20.95], [1.62, 13.87, 22.71], [3.24, 10.28, 23.15], [1.62, 12.73, 23.19], [1.62, 11.61, 23.66], [3.24, 12.66, 41.02], [1.62, 13.44, 40.36], [1.62, 11.9, 40.35], [3.22, 3.13, 39.36], [3.22, 14.6, 39.37], [1.61, 12.67, 38.57], [1.61, 0.51, 38.61], [1.61, 2.04, 38.6], [3.23, 1.27, 37.74], [3.23, 13.43, 37.74], [3.23, 11.9, 37.73], [1.61, 3.15, 36.83], [1.61, 14.6, 36.83], [3.23, 12.67, 35.96], [3.23, 0.51, 35.93], [3.23, 2.04, 35.93], [1.61, 1.27, 35.07], [1.61, 13.43, 35.11], [1.61, 11.91, 35.1], [3.23, 3.17, 34.19], [3.23, 14.57, 34.2], [1.61, 12.67, 33.31], [1.61, 0.51, 33.28], [1.61, 2.04, 33.28], [3.23, 1.27, 32.42], [3.23, 13.43, 32.45], [3.23, 11.91, 32.45], [1.61, 3.17, 31.54], [1.61, 14.57, 31.54], [3.23, 12.67, 30.66], [3.23, 0.51, 30.63], [3.23, 2.04, 30.63], [1.61, 1.26, 29.79], [1.61, 13.44, 29.79], [1.61, 11.91, 29.78], [3.23, 3.19, 28.92], [3.23, 14.52, 28.89], [1.61, 12.63, 27.97], [1.61, 0.51, 27.97], [1.61, 2.04, 28.05], [3.23, 1.25, 27.22], [3.23, 13.45, 27.09], [3.23, 11.93, 27.06], [1.6, 3.24, 26.44], [1.6, 14.47, 26.33], [0.0, 0.46, 25.25], [0.0, 1.99, 25.51], [1.63, 1.38, 24.87], [3.24, 5.07, 41.02], [1.62, 5.84, 40.36], [1.62, 4.3, 40.35], [3.22, 10.73, 39.36], [3.22, 7.01, 39.37], [1.61, 5.07, 38.57], [1.61, 8.1, 38.61], [1.61, 9.63, 38.6], [3.23, 8.87, 37.74], [3.23, 5.83, 37.74], [3.23, 4.31, 37.73], [1.61, 10.74, 36.83], [1.61, 7.0, 36.83], [3.23, 5.07, 35.96], [3.23, 8.11, 35.93], [3.23, 9.63, 35.93], [1.61, 8.87, 35.07], [1.61, 5.83, 35.11], [1.61, 4.31, 35.1], [3.23, 10.77, 34.19], [3.23, 6.97, 34.2], [1.61, 5.07, 33.31], [1.61, 8.11, 33.28], [1.61, 9.63, 33.28], [3.23, 8.87, 32.42], [3.23, 5.83, 32.45], [3.23, 4.31, 32.45], [1.61, 10.77, 31.54], [1.61, 6.97, 31.54], [3.23, 5.07, 30.66], [3.23, 8.11, 30.63], [3.23, 9.63, 30.63], [1.61, 8.88, 29.78], [1.61, 5.83, 29.8], [1.61, 4.3, 29.8], [3.23, 10.78, 28.85], [3.23, 7.0, 28.88], [1.61, 5.1, 28.0], [1.61, 8.11, 28.03], [1.61, 9.64, 27.96], [3.23, 8.96, 27.16], [3.23, 5.83, 27.1], [3.23, 4.31, 27.11], [1.61, 11.07, 26.01], [1.61, 6.91, 26.37], [3.24, 8.17, 25.46], [3.24, 9.69, 25.22], [1.62, 8.79, 24.82]], "largest_force_eV_per_A": 0.058}, "run_times": ["structure search with the learned potential PET-MAD and D3 (180 atoms): 597 s on 16 vCPUs (AMD EPYC).", "r²SCAN+rVV10 potentials and edges of a bulk crystal in our DFT code, 2 runs (4 to 8 atoms): 4 s each on 16 vCPUs (AMD EPYC).", "HSE06 band edges of a bulk crystal in our DFT code, 2 runs (4 to 8 atoms): 3 to 6 s each on 16 vCPUs (AMD EPYC).", "r²SCAN+rVV10 relaxation of a slab in our DFT code, 3 runs (84 to 180 atoms): 73 to 1,156 s each on 16 vCPUs (Intel Xeon).", "r²SCAN+rVV10 single point of a slab in our DFT code, 3 runs (84 to 180 atoms): 43 to 195 s each on 16 vCPUs (Intel Xeon)."]}